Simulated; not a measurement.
{"material": "R-3m Sb(01-15) on Pa-3 RuS₂(100)", "family": "metals on semiconductors and insulators", "design": {"substrate": "RuS2", "film": "Sb", "fit": 1}, "method": "One abrupt interface between two stoichiometric slabs in vacuum, at 0 K, with the film strained to the substrate. Indices are on the axes of each space group's standard setting. Each crystal was relaxed beforehand in r²SCAN+rVV10 in VASP. The learned potential PET-MAD ranked its faces and endings, and with D3 chose the arrangement, and but for magnetic metals and some other magnets set the film's thinning and inner displacements and each slab's far face, which DFT holds as they are. r²SCAN+rVV10 in our DFT code (PAW, 480 eV, dipole correction) relaxed up to 6 Å on each side of the interface, and the same atoms of each slab alone, for up to three pairs of endings. The values are those of the pair with the highest work of separation less the cost of its two cuts, which is the potential's less what the bare slabs gain in DFT. Band edges are those of the unstrained bulk crystals in HSE06, plus any spin–orbit shift from r²SCAN in VASP, lined up by the atoms' potentials in each slab's middle, and followed to the interface along any field there.", "check_against_measurements": {"summary": "The barriers were compared with published measurements on 249 pairs, whatever face was measured and with a pair's two barriers related by its measured gap, and were 0.45 eV off for electrons and 0.53 for holes (root mean square), with the largest misses on wide gaps. Their differences between two substrates under one metal beat predicting none, though for electrons only narrowly without the gaps of over 5 eV, but those between two metals on one substrate didn't: they were 0.44 eV off against 0.38, though 70% of those measured at 0.2 eV or more had the right sign. The works were compared with those of 62 pairs, mostly from liquid drops on ceramics or glass and then raised by 28% (the median by which the solid metals' calculated surface energies exceed their liquids' measured surface tensions), and were 0.76 J/m² too high on average, most of all on nitrides, SiC and diamond, and their differences were worse than predicting none (1.04 against 0.54 J/m²). The dipole is unchecked. Where two metals' barriers were calculated to differ by 0.65 eV or more, the measured difference was typically a third of that, so a ranking of metals is the calculation's, and may not hold in real contacts. The 25 electron barriers that were calculated at 0.6 eV or less, with 1.5 eV or more for holes, were 0.5 eV too low on average. About a fifth of the library was added after this comparison: most of its magnets, ordered alloys and semimetals, every crystal of over 24 atoms, and those with Pr, Nd or a noble gas. Eleven electron barriers with those metals, seven of them Cr's, were then 0.77 eV off, or 0.43 without Cr on BN, which was 2.2 eV too low. Three more were stopped unfinished.", "properties": {"electron barrier": {"bar": "missed, with an error in a change of substrate of 0.63 eV, against a bar of 0.40 and 1.31 for predicting no change", "least_change_taken_as_resolved": "0.65 eV"}, "hole barrier": {"bar": "missed, with an error in a change of substrate of 0.80 eV, against a bar of 0.40 and 1.71 for predicting no change", "least_change_taken_as_resolved": "0.8 eV"}}, "failed": {"a barrier's change between two metals on one substrate": "an error of 0.44 eV, against a bar of 0.40 and 0.38 for predicting no change", "work of separation": "an error in a change of 1.04 J/m², against a bar of 0.45 and 0.54 for predicting no change"}}, "known_limit": "Against measurements of liquid metals on crystals with a gap, this method's works of separation did worse than predicting no change. They are those of ideal, clean faces, and can be many times the measured ones, above all on diamond, SiC and nitrides.", "warnings": ["Nothing tests how far the two crystals would react in time, or whether this interface could be grown. Other faces, endings or oxygen contents can give very different values."], "caution": "Some of these results are doubtful; see the notes after them.", "substrate": {"formula": "RuS2", "space_group": "Pa-3", "lattice_lengths_A": [5.618, 5.618, 5.618], "face": "(100)", "cells_in_the_ending": 1, "outer_planes_before_relaxing": "S₂, Ru₂ at 0.6 Å, S₂ at 1.3 Å, S₂ at 2.8 Å", "on_the_relaxed_bare_face": "each element's outermost atom lies at a depth of 0.0 Å for S and 0.7 Å for Ru", "hse06_gap_eV": 1.75, "r2scan_rvv10_gap_without_spin_orbit_coupling_eV": 0.89, "spin_orbit_coupling_included": true, "bare_ionisation_energy_eV": 6.11, "bare_electron_affinity_eV": 4.36}, "film": {"formula": "Sb", "space_group": "R-3m", "lattice_lengths_A": [4.33, 4.33, 11.337], "face": "(01-15)", "cells_in_the_ending": 1, "outer_planes_before_relaxing": "Sb, Sb at 0.7 Å, Sb at 1.9 Å, Sb at 2.6 Å", "note": "The lattice lengths are the unstrained crystal's, and the bare levels the strained film's.", "bare_work_function_eV": 4.16}, "fit": "3 cells of Sb(01-15) on 3 of RuS₂(100), with [12-3-1] along [011], in 94.7 Å² and 180 atoms; the film is strained by +4.3% and −4.3% in the plane and −0.5% along its normal", "values": {"electron_barrier_eV": 0.4, "hole_barrier_eV": 1.34, "work_of_separation_J_per_m2": 0.7, "shortest_distance_across_A": 2.62, "interface_dipole_eV": -0.61}, "standard_errors": {}, "definitions": {"electron_barrier_eV": "The substrate's conduction edge less the Fermi level.", "hole_barrier_eV": "The Fermi level less the substrate's valence edge.", "work_of_separation_J_per_m2": "The energy to part the interface into two relaxed slabs, with the film still strained.", "shortest_distance_across_A": "The shortest distance between an atom of the substrate and one of the film.", "interface_dipole_eV": "How far joining raises the film's levels against the substrate's, from where a common vacuum level puts them."}, "search": ["the learned potential PET-MAD, with D3's dispersion, relaxed 32 placings, and has a work of separation of 0.70 J/m² for this one", "RuS₂ ends, before relaxing and in one cell of its face, in S₂, Ru₂ at 0.6 Å, S₂ at 1.3 Å, S₂ at 2.8 Å", "Sb ends, before relaxing and in one cell of its face, in Sb, Sb at 0.7 Å, Sb at 1.9 Å, Sb at 2.6 Å"], "other_endings": [], "bonding": "shortest distance across 2.62 Å (Sb–Ru, the film's atom first); contacts within 1.17 times their covalent radii and 0.7 Å of both atoms' shortest: Sb–Ru 4.2 per nm² at 2.62–2.72 Å, Sb–S 1.1 per nm² at 2.77 Å", "structure": {"cell_A": [[5.618, 5.618, 0.0], [-11.236, 5.618, 0.0], [0.0, 0.0, 46.08]], "symbols": "S S Ru Ru S S S S Ru Ru S S S S Ru Ru S S S S Ru Ru S S S S Ru Ru S S S S Ru Ru S S S S Ru Ru S S S S Ru Ru S S S S Ru Ru S S S S Ru Ru S S S S Ru Ru S S S S Ru Ru S S S S Ru Ru S S S S Ru Ru S S S S Ru Ru S S S S Ru Ru S S S S Ru Ru S S S S Ru Ru S S S S Ru Ru S S S S Ru Ru S S S S Ru Ru S S S S Ru Ru S S S S Ru Ru S S S S Ru Ru S S Sb Sb Sb Sb Sb Sb Sb Sb Sb Sb Sb Sb Sb Sb Sb Sb Sb Sb Sb Sb Sb Sb Sb Sb Sb Sb Sb Sb Sb Sb Sb Sb Sb Sb Sb Sb", "substrate_atoms": 144, "positions_from_the_learned_potential_A": [[-2.18, 8.99, 6.58], [-0.63, 6.18, 6.57], [-5.65, 8.31, 7.28], [-2.77, 5.5, 7.28], [-3.44, 7.72, 7.78], [-4.99, 10.53, 7.78], [-7.8, 4.97, 9.35], [-0.62, 7.77, 9.34], [-5.63, 5.61, 9.99], [-2.79, 8.42, 9.99], [-3.45, 6.25, 10.63], [-4.98, 9.06, 10.63], [-2.18, 9.06, 12.17], [-0.63, 6.25, 12.17], [-5.62, 8.43, 12.8], [-2.81, 5.62, 12.8], [-3.44, 7.8, 13.43], [-4.99, 10.61, 13.43], [-7.8, 4.99, 14.98], [-0.63, 7.8, 14.98], [-5.62, 5.62, 15.61], [-2.81, 8.43, 15.61], [-3.44, 6.25, 16.24], [-4.99, 9.06, 16.24], [-2.18, 9.06, 17.79], [-0.63, 6.25, 17.79], [-5.62, 8.43, 18.42], [-2.81, 5.62, 18.42], [-3.44, 7.8, 19.05], [-4.99, 10.61, 19.05], [-7.8, 4.99, 20.6], [-0.63, 7.8, 20.6], [-5.62, 5.62, 21.23], [-2.81, 8.43, 21.23], [-3.44, 6.25, 21.86], [-4.99, 9.06, 21.86], [-2.18, 9.05, 23.42], [-0.64, 6.26, 23.41], [-5.61, 8.42, 24.05], [-2.81, 5.63, 24.05], [-3.44, 7.79, 24.72], [-4.99, 10.58, 24.68], [-7.77, 4.95, 26.25], [-0.63, 7.76, 26.28], [-5.58, 5.6, 26.87], [-2.8, 8.39, 26.88], [-3.42, 6.23, 27.52], [-4.99, 9.02, 27.49], [-7.79, 8.99, 6.58], [-6.25, 6.18, 6.57], [-0.03, 2.7, 7.28], [-8.39, 5.5, 7.28], [-9.06, 7.72, 7.78], [0.63, 4.91, 7.78], [3.43, 4.97, 9.35], [-6.24, 7.77, 9.34], [5.61, 5.61, 9.99], [-8.41, 8.42, 9.99], [-9.07, 6.25, 10.63], [0.64, 3.44, 10.63], [3.44, 3.44, 12.17], [-6.25, 6.25, 12.17], [0.0, 2.81, 12.8], [-8.43, 5.62, 12.8], [2.18, 2.18, 13.43], [0.63, 4.99, 13.43], [3.44, 4.99, 14.98], [-6.25, 7.8, 14.98], [0.0, 0.0, 15.61], [2.81, 2.81, 15.61], [-9.06, 6.25, 16.24], [0.63, 3.44, 16.24], [3.44, 3.44, 17.79], [-6.25, 6.25, 17.79], [0.0, 2.81, 18.42], [-8.43, 5.62, 18.42], [2.18, 2.18, 19.05], [0.63, 4.99, 19.05], [3.44, 4.99, 20.6], [-6.25, 7.8, 20.6], [0.0, 0.0, 21.23], [2.81, 2.81, 21.23], [-9.06, 6.25, 21.86], [0.63, 3.44, 21.86], [-7.79, 9.06, 23.4], [-6.25, 6.24, 23.41], [-0.0, 2.81, 24.01], [-8.43, 5.61, 24.03], [-9.06, 7.79, 24.65], [0.62, 4.99, 24.67], [3.41, 4.9, 26.24], [-6.27, 7.75, 26.29], [-5.59, 11.13, 26.75], [-8.52, 8.34, 26.82], [-9.12, 6.18, 27.4], [0.59, 3.41, 27.43], [-2.18, 3.38, 6.58], [-0.63, 0.56, 6.57], [-0.03, 8.31, 7.28], [2.85, 5.5, 7.28], [-3.44, 2.1, 7.78], [-4.99, 4.91, 7.78], [-2.18, 4.97, 9.35], [-0.62, 2.16, 9.34], [-0.01, 5.61, 9.99], [-2.79, 2.8, 9.99], [2.17, 6.25, 10.63], [-4.98, 3.44, 10.63], [-2.18, 3.44, 12.17], [-0.63, 0.63, 12.17], [-0.0, 8.43, 12.8], [2.81, 5.62, 12.8], [-3.44, 2.18, 13.43], [-4.99, 4.99, 13.43], [-2.18, 4.99, 14.98], [-0.63, 2.18, 14.98], [0.0, 5.62, 15.61], [-2.81, 2.81, 15.61], [2.18, 6.25, 16.24], [-4.99, 3.44, 16.24], [-2.18, 3.44, 17.79], [-0.63, 0.63, 17.79], [-0.0, 8.43, 18.42], [2.81, 5.62, 18.42], [-3.44, 2.18, 19.05], [-4.99, 4.99, 19.05], [-2.18, 4.99, 20.6], [-0.63, 2.18, 20.6], [0.0, 5.62, 21.23], [-2.81, 2.81, 21.23], [2.18, 6.25, 21.86], [-4.99, 3.44, 21.86], [-2.18, 3.46, 23.39], [-0.64, 0.64, 23.39], [-5.61, 2.81, 24.04], [2.79, 5.62, 24.02], [-3.44, 2.17, 24.64], [-4.98, 5.0, 24.68], [-2.17, 4.99, 26.28], [-0.65, 2.15, 26.2], [0.05, 5.57, 26.84], [-2.83, 2.76, 26.68], [2.21, 6.28, 27.35], [-4.89, 3.47, 27.36], [-8.33, 7.91, 39.51], [0.34, 3.34, 38.8], [4.65, 5.74, 37.69], [-7.27, 8.65, 36.94], [0.89, 3.6, 35.92], [0.19, 0.88, 35.15], [-6.53, 9.17, 33.66], [2.12, 4.65, 33.01], [1.09, 1.53, 31.61], [-5.34, 10.02, 31.11], [2.82, 5.26, 30.28], [-8.32, 8.15, 29.47], [1.04, 6.04, 39.51], [-1.54, 7.09, 38.8], [-2.84, 3.87, 37.69], [2.1, 6.77, 36.94], [-0.98, 7.35, 35.92], [-1.68, 4.63, 35.15], [-2.7, 1.77, 33.61], [-5.36, 2.7, 33.04], [-1.0, 5.21, 32.03], [-1.56, 2.55, 30.99], [-4.86, 3.02, 30.16], [0.12, 5.93, 29.52], [-6.45, 4.16, 39.51], [-9.03, 5.21, 38.8], [-4.71, 7.61, 37.69], [-5.39, 4.9, 36.94], [-8.47, 5.48, 35.92], [-3.55, 8.37, 35.15], [-4.7, 5.43, 33.75], [-7.28, 6.42, 33.08], [-2.89, 8.91, 32.02], [-3.59, 6.22, 31.2], [-6.25, 6.11, 29.48], [-1.97, 9.22, 29.38]], "relaxed_positions_A": [[-2.18, 8.99, 6.58], [-0.63, 6.18, 6.57], [-5.65, 8.31, 7.28], [-2.77, 5.5, 7.28], [-3.44, 7.72, 7.78], [-4.99, 10.53, 7.78], [-7.8, 4.97, 9.35], [-0.62, 7.77, 9.34], [-5.63, 5.61, 9.99], [-2.79, 8.42, 9.99], [-3.45, 6.25, 10.63], [-4.98, 9.06, 10.63], [-2.18, 9.06, 12.17], [-0.63, 6.25, 12.17], [-5.62, 8.43, 12.8], [-2.81, 5.62, 12.8], [-3.44, 7.8, 13.43], [-4.99, 10.61, 13.43], [-7.8, 4.99, 14.98], [-0.63, 7.8, 14.98], [-5.62, 5.62, 15.61], [-2.81, 8.43, 15.61], [-3.44, 6.25, 16.24], [-4.99, 9.06, 16.24], [-2.18, 9.06, 17.79], [-0.63, 6.25, 17.79], [-5.62, 8.43, 18.42], [-2.81, 5.62, 18.42], [-3.44, 7.8, 19.05], [-4.99, 10.61, 19.05], [-7.8, 4.99, 20.6], [-0.63, 7.8, 20.6], [-5.62, 5.62, 21.23], [-2.81, 8.43, 21.23], [-3.44, 6.25, 21.86], [-4.99, 9.06, 21.86], [-2.18, 9.05, 23.42], [-0.63, 6.25, 23.41], [-5.62, 8.42, 24.05], [-2.81, 5.62, 24.04], [-3.44, 7.79, 24.7], [-4.99, 10.59, 24.66], [-7.8, 4.97, 26.24], [-0.63, 7.76, 26.27], [-5.6, 5.62, 26.88], [-2.81, 8.4, 26.89], [-3.42, 6.23, 27.53], [-5.02, 9.06, 27.46], [-7.79, 8.99, 6.58], [-6.25, 6.18, 6.57], [-0.03, 2.7, 7.28], [-8.39, 5.5, 7.28], [-9.06, 7.72, 7.78], [0.63, 4.91, 7.78], [3.43, 4.97, 9.35], [-6.24, 7.77, 9.34], [5.61, 5.61, 9.99], [-8.41, 8.42, 9.99], [-9.07, 6.25, 10.63], [0.64, 3.44, 10.63], [3.44, 3.44, 12.17], [-6.25, 6.25, 12.17], [0.0, 2.81, 12.8], [-8.43, 5.62, 12.8], [2.18, 2.18, 13.43], [0.63, 4.99, 13.43], [3.44, 4.99, 14.98], [-6.25, 7.8, 14.98], [0.0, 0.0, 15.61], [2.81, 2.81, 15.61], [-9.06, 6.25, 16.24], [0.63, 3.44, 16.24], [3.44, 3.44, 17.79], [-6.25, 6.25, 17.79], [0.0, 2.81, 18.42], [-8.43, 5.62, 18.42], [2.18, 2.18, 19.05], [0.63, 4.99, 19.05], [3.44, 4.99, 20.6], [-6.25, 7.8, 20.6], [0.0, 0.0, 21.23], [2.81, 2.81, 21.23], [-9.06, 6.25, 21.86], [0.63, 3.44, 21.86], [-7.8, 9.05, 23.39], [-6.25, 6.24, 23.41], [-0.01, 2.8, 24.01], [-8.43, 5.61, 24.04], [-9.06, 7.79, 24.64], [0.63, 4.98, 24.66], [3.43, 4.9, 26.21], [-6.27, 7.77, 26.27], [-5.61, 11.14, 26.72], [-8.52, 8.34, 26.82], [-9.15, 6.19, 27.4], [0.55, 3.36, 27.45], [-2.18, 3.38, 6.58], [-0.63, 0.56, 6.57], [-0.03, 8.31, 7.28], [2.85, 5.5, 7.28], [-3.44, 2.1, 7.78], [-4.99, 4.91, 7.78], [-2.18, 4.97, 9.35], [-0.62, 2.16, 9.34], [-0.01, 5.61, 9.99], [-2.79, 2.8, 9.99], [2.17, 6.25, 10.63], [-4.98, 3.44, 10.63], [-2.18, 3.44, 12.17], [-0.63, 0.63, 12.17], [0.0, 8.43, 12.8], [2.81, 5.62, 12.8], [-3.44, 2.18, 13.43], [-4.99, 4.99, 13.43], [-2.18, 4.99, 14.98], [-0.63, 2.18, 14.98], [0.0, 5.62, 15.61], [-2.81, 2.81, 15.61], [2.18, 6.25, 16.24], [-4.99, 3.44, 16.24], [-2.18, 3.44, 17.79], [-0.63, 0.63, 17.79], [0.0, 8.43, 18.42], [2.81, 5.62, 18.42], [-3.44, 2.18, 19.05], [-4.99, 4.99, 19.05], [-2.18, 4.99, 20.6], [-0.63, 2.18, 20.6], [0.0, 5.62, 21.23], [-2.81, 2.81, 21.23], [2.18, 6.25, 21.86], [-4.99, 3.44, 21.86], [-2.17, 3.45, 23.39], [-0.64, 0.63, 23.38], [-5.62, 2.81, 24.05], [2.81, 5.61, 24.02], [-3.44, 2.18, 24.65], [-4.99, 4.99, 24.67], [-2.17, 4.99, 26.26], [-0.64, 2.13, 26.16], [0.05, 5.56, 26.84], [-2.82, 2.75, 26.7], [2.24, 6.26, 27.35], [-4.9, 3.46, 27.37], [-8.28, 7.94, 39.53], [0.38, 3.37, 38.82], [4.69, 5.77, 37.71], [-7.22, 8.68, 36.96], [0.94, 3.64, 35.94], [0.24, 0.92, 35.17], [-6.51, 9.18, 33.64], [2.15, 4.7, 33.05], [1.16, 1.56, 31.54], [-5.29, 10.01, 31.08], [2.8, 5.27, 30.29], [-8.24, 8.22, 29.42], [1.08, 6.07, 39.53], [-1.49, 7.12, 38.82], [-2.8, 3.9, 37.71], [2.14, 6.8, 36.96], [-0.93, 7.38, 35.94], [-1.64, 4.66, 35.17], [-2.62, 1.8, 33.56], [-5.33, 2.67, 33.06], [-0.97, 5.22, 32.05], [-1.48, 2.57, 30.94], [-4.95, 3.0, 30.1], [0.1, 5.91, 29.51], [-6.41, 4.19, 39.53], [-8.98, 5.25, 38.82], [-4.67, 7.64, 37.71], [-5.35, 4.93, 36.96], [-8.43, 5.51, 35.94], [-3.51, 8.41, 35.17], [-4.68, 5.41, 33.74], [-7.25, 6.42, 33.12], [-2.84, 8.89, 32.03], [-3.53, 6.23, 31.22], [-6.24, 6.14, 29.47], [-2.02, 9.29, 29.33]], "largest_force_eV_per_A": 0.061}, "notes_on_the_results": {"warnings": ["Sb has few states at its Fermi level, which its faces, strain or doping can therefore move, and it's calculated without spin–orbit coupling."]}, "run_times": ["structure search with the learned potential PET-MAD and D3 (180 atoms): 387 s on 16 vCPUs (AMD EPYC).", "r²SCAN+rVV10 potentials and edges of a bulk crystal in our DFT code (12 atoms): 5 s on 16 vCPUs (AMD EPYC).", "HSE06 band edges of a bulk crystal in our DFT code (12 atoms): 9 s on 16 vCPUs (AMD EPYC).", "r²SCAN+rVV10 relaxation of a slab in our DFT code, 3 runs (36 to 180 atoms): 33 to 532 s each on 16 vCPUs (AMD EPYC).", "r²SCAN+rVV10 single point of a slab in our DFT code, 2 runs (144 to 180 atoms): 169 to 329 s each on 60 vCPUs (AMD EPYC).", "r²SCAN+rVV10 single point of a slab in our DFT code (36 atoms): 70 s on 16 vCPUs (AMD EPYC)."]}